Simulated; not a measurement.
{"formula": "Pt2O2F3", "space_group": "C2/c", "property": "orbital make-up of the electronic states", "method": {"name": "r²SCAN, with Löwdin's projections of the states", "program": "our DFT code", "known_error": "In our tests on 61 crystals, our DFT code and VASP agreed within 0.05 eV on a centre and 1 point on a share nine times in ten, but another choice of orbitals often changes a share by 10 to 60% of itself, and typically moves a centre by 0.1 eV, or by 0.3 for an early metal's d and 0.7 for a metal's p."}, "notes": ["Our DFT code projects the states on free atoms' orbitals, made orthogonal by Löwdin's method, and our own script averages over energy, so counts and shares are approximate.", "A shell's centre is the mean energy of the middle 80% of its filled states, over all its element's atoms, and its marks are the means around their 10% and 90% points. Its count includes its share of the bonds, so a formally empty shell has one too.", "What a shell has below the lowest energy that is counted, as in the 2s bands of N, O and F, is left out, so its count can be short.", "Energies are from the Fermi level, and states are counted down to −12 eV. A shell may have gaps between its marks, so its centre is a mean and needn't be a level. Weight in a distant band can pull a mark far out, and the centre too.", "Densities of states are of both spins, and are converged to about 5%, except beside narrow peaks and in dips. Those at the Fermi level are averaged over about 0.1 eV, so beside a steep edge they take in its tail.", "The rest of the states lies in shells that aren't named, such as most elements' outer s, or in no orbital, as between the atoms. Most metals' empty p shells aren't projected on, so their neighbours' counts and shares take in part of that weight.", "These states are calculated without spin–orbit coupling, which would split Pt 5d.", "The remaining notes are on the crystal's structure and ground state.", "Without a U, r²SCAN can turn an insulating oxide or halide with moments into a metal.", "r²SCAN can give a metal moments that are too large, or that the real one lacks, and can choose the wrong order."], "values": {"filled_shells": {"Pt 5d": {"electrons_per_atom": 7.7, "centre_eV": -4.24, "lower_mark_eV": -8.2, "upper_mark_eV": -1.3}, "O 2p": {"electrons_per_atom": 4.8, "centre_eV": -5.5, "lower_mark_eV": -8.5, "upper_mark_eV": -1.6}, "F 2p": {"electrons_per_atom": 5.5, "centre_eV": -5.77, "lower_mark_eV": -8.2, "upper_mark_eV": -3.1}}, "states_at_the_fermi_level_per_eV_per_atom": 0.2, "mean_states_per_eV_per_atom_in_ranges_from_the_fermi_level": {"−1.5 to 0 eV": 0.33, "−0.3 to 0 eV": 0.3, "0 to 0.3 eV": 0.19, "0 to 1.5 eV": 0.34}, "shares_at_the_fermi_level_percent": {"Pt 5d": 62, "F 2p": 15, "O 2p": 12, "the rest": 10}, "states_at_the_fermi_level_per_eV_per_atom_of_its_element": {"Pt 5d": 0.44, "O 2p": 0.087, "F 2p": 0.071}}, "structure": {"cell": {"a": 12.85, "b": 4.646, "c": 5.589, "beta": 98.97}, "sites": [["Pt", "8f", 0.1501, 0.2398, 0.294], ["O", "8f", 0.2005, 0.1054, 0.6356], ["F", "4e", 0, 0.0679, 0.25], ["F", "8f", 0.0964, 0.4098, 0.9568]], "relaxed_in": "r²SCAN", "starting_structure": "a guess, made by putting other elements into another crystal's structure, and relaxing or resizing it with learned potentials"}, "ground_state": {"method": "r²SCAN", "program": "our DFT code", "energy_above_hull_meV_per_atom": 27, "magnetic_order": "antiferromagnetic"}, "notes_on_the_results": {"notes": ["Within 1.5 eV of the Fermi level the density of states, per eV and atom and averaged over about 0.1 eV, is highest (0.79) at −1.40 eV. It stays above half of that from −1.68 to −1.02 eV, which reaches beyond those 1.5 eV. Unaveraged, it is under 0.002, as in a gap or a very light band, from about −0.82 to −0.52 eV."]}, "run_times": {"this_property": ["Our DFT code, r²SCAN single point with density of states (28 atoms, 168 k-points, 1,008-point k-mesh for the density of states, spin-polarised): 2.1 min on 16 vCPUs (AMD EPYC)."]}}